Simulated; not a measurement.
{"series": "A film of a polar (Pca2₁) fluorite-type crystal (001), 8 cation planes thick, at the polar bulk's lattice, between RuAl(110) electrodes, polarised upwards, with one O moved from the film's outermost layer into the electrode at the top face", "what_changes": "the film", "about": "These values are gathered from the members' own records, and the series may have further members that aren't given here. A pair of members is compared in the methods that have both. The methods disagree on it if two put it in opposite orders, each by more than any stated margin, and it's otherwise too close to tell if one is within that margin. Signs are counted likewise. A percentage is null where the mean size is within the margin. Agreement between methods doesn't show that they're right.", "quantities": [{"quantity": "the energy to make the defect, in eV", "methods_and_checks": ["Each is a shorted, periodic stack at 0 K, relaxed in r²SCAN+rVV10 in VASP from one domain, with interfaces that the learned potential PET-MAD proposed. The other methods are single points on that structure. The electrodes are strained onto the film, by amounts and in cells that can differ between members. An alloy is one ordered arrangement. A stack with an electrode of pure Fe, Co or Ni has collinear spin, and any other has no spin, even if it's magnetic. A defect can trade electrons with the electrodes, and a charged one is then a sheet of charge, which can cost more than a dilute one would. Against measurements of which electrode takes more oxygen from Hf₀.₅Zr₀.₅O₂, three of four pairs are in the right order, which just misses our mark. TiN rightly comes before RuO₂, Mo and Pt, but W wrongly comes after Pt, by 0.3 eV (9%). Faces of nearly the same energy can have very different barriers, and the search can miss a lower one. Between HfO₂, Hf₀.₅Zr₀.₅O₂ and ZrO₂ on one electrode, beyond the usual shift between those films, 30% of the barriers differed by over 0.25 eV (14% of their mean), and the worst by 2.5 eV, which can reverse the change on switching. So such a difference may come from the face that was found, and not from the film or electrode."], "members": [{"member": "HfO₂", "note": "There is one in 79 Å², and the emptied site is 17.7 Å above the bottom cation plane and the atom is 21.1 Å above the bottom cation plane. Its cell has 79 Å², with an electrode strained by up to 3%. It has doubts on a distorted electrode.", "r²SCAN+rVV10": 2.39, "PBEsol": 2.26, "LDA": 2.05, "RPBE": 2.63}, {"member": "Hf₀.₅Zr₀.₅O₂", "note": "There is one in 79 Å², and the emptied site is 18.4 Å above the bottom cation plane and the atom is 20.9 Å above the bottom cation plane. Its cell has 79 Å², with an electrode strained by up to 3%.", "r²SCAN+rVV10": 2.33, "PBEsol": 2.31, "LDA": 2.21, "RPBE": 2.54}, {"member": "ZrO₂", "note": "There is one in 80 Å², and the emptied site is 17.9 Å above the bottom cation plane and the atom is 21.4 Å above the bottom cation plane. Its cell has 80 Å², with an electrode strained by up to 4%. It has doubts on a distorted electrode.", "r²SCAN+rVV10": 1.96, "PBEsol": 1.88, "LDA": 1.69, "RPBE": 2.24}], "agreement": {"margin": 0.05, "all methods": {"on_each_member's_sign": {"agree": 3, "disagree": 0}, "on_each_pair's_order": {"agree": 2, "disagree": 1}}, "PBEsol against r²SCAN+rVV10": {"on_each_member's_sign": {"agree": 3, "disagree": 0}, "on_each_pair's_order": {"agree": 2, "disagree": 0, "too_close_to_tell": 1}, "mean_difference": -0.0767, "mean_absolute_difference_as_percent_of_the_mean_size": 3.4, "mean_absolute_difference_in_changes_between_members_as_percent_of_their_mean_size": 25.6}, "LDA against r²SCAN+rVV10": {"on_each_member's_sign": {"agree": 3, "disagree": 0}, "on_each_pair's_order": {"agree": 2, "disagree": 1}, "mean_difference": -0.243, "mean_absolute_difference_as_percent_of_the_mean_size": 10.9, "mean_absolute_difference_in_changes_between_members_as_percent_of_their_mean_size": 51.2}, "RPBE against r²SCAN+rVV10": {"on_each_member's_sign": {"agree": 3, "disagree": 0}, "on_each_pair's_order": {"agree": 3, "disagree": 0}, "mean_difference": 0.243, "mean_absolute_difference_as_percent_of_the_mean_size": 10.9, "mean_absolute_difference_in_changes_between_members_as_percent_of_their_mean_size": 16.3}}}]}